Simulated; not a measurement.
{"material": "Cmc2₁ BaZnF₄(010) on R-3m CdCN₂(01-12)", "family": "junctions of semiconductors and insulators", "design": {"substrate": "CdCN2", "film": "BaZnF4", "fit": 1}, "method": "One abrupt interface between two stoichiometric slabs in vacuum, at 0 K, with the film strained to the substrate. Indices are on the axes of each space group's standard setting. Each crystal was relaxed beforehand in r²SCAN+rVV10 in VASP. The learned potential PET-MAD ranked its faces and endings, and with D3 chose the arrangement, and but for magnetic metals and some other magnets set the film's thinning and inner displacements and each slab's far face, which DFT holds as they are. r²SCAN+rVV10 in our DFT code (PAW, 480 eV, dipole correction) relaxed up to 6 Å on each side of the interface, and the same atoms of each slab alone, for up to three pairs of endings. The values are those of the pair with the highest work of separation less the cost of its two cuts, which is the potential's less what the bare slabs gain in DFT. Band edges are those of the unstrained bulk crystals in HSE06, plus any spin–orbit shift from r²SCAN in VASP, lined up by the atoms' potentials in each slab's middle, and followed to the interface along any field there.", "check_against_measurements": {"summary": "The valence offsets were compared with published measurements on 103 pairs, whatever face was measured, and the conduction offsets on 40, many of them derived from measured gaps. They were 0.91 and 0.93 eV off (root mean square). Half of the valence offsets were within 0.38 eV, but 19 missed by over 1 eV, and the worst by 3.9 eV. Sorted afterwards, those with a face that is said to be made neutral by a partly filled plane, or with a warning of a field, did no better than predicting no change, and those with a gap of over 6 eV were about 1.2 eV off. The work and the dipole are unchecked. About a fifth of the library was added after this comparison: most of its magnets, ordered alloys and semimetals, every crystal of over 24 atoms, and those with Pr, Nd or a noble gas.", "properties": {"valence offset": {"bar": "missed, with a mean error in a change of 0.92 eV, against a bar of 0.35 and 1.76 for predicting no change", "least_change_taken_as_resolved": "0.95 eV"}, "conduction offset": {"bar": "missed, with a mean error in a change of 0.70 eV, against a bar of 0.35 and 1.42 for predicting no change", "least_change_taken_as_resolved": "0.95 eV"}}}, "known_limit": "Our DFT code often warns that a k-mesh, which is shifted off Γ, lacks the crystal's symmetry. For 107 bulk crystals with that warning, the HSE06 gaps were within 0.1 eV of VASP's. Its effect on the slabs is untested.", "warnings": ["Nothing tests whether the two crystals would react, or whether this interface could be grown. Other faces, endings or oxygen contents can give very different values."], "substrate": {"formula": "CdCN2", "space_group": "R-3m", "lattice_lengths_A": [3.533, 3.533, 14.586], "face": "(01-12)", "cells_in_the_ending": 1, "outer_planes_before_relaxing": "N, CdC at 0.5 Å, N at 1.0 Å, N at 2.8 Å", "hse06_gap_eV": 3.6, "r2scan_rvv10_gap_without_spin_orbit_coupling_eV": 2.73, "spin_orbit_coupling_included": true, "bare_ionisation_energy_eV": 5.71, "bare_electron_affinity_eV": 2.11}, "film": {"formula": "BaZnF4", "space_group": "Cmc2_1", "lattice_lengths_A": [4.213, 14.326, 5.765], "face": "(010)", "cells_in_the_ending": 1, "outer_planes_before_relaxing": "F, F at 0.4 Å, Ba at 0.8 Å, ZnF at 1.7 Å", "note": "The lattice lengths are the unstrained crystal's, and the bare levels the strained film's.", "hse06_gap_eV": 7.17, "r2scan_rvv10_gap_without_spin_orbit_coupling_eV": 5.39, "spin_orbit_coupling_included": true, "bare_ionisation_energy_eV": 8.96, "bare_electron_affinity_eV": 1.8}, "fit": "3 cells of BaZnF₄(010) on 4 of CdCN₂(01-12), with [10-1] along [2-1-10], in 74.5 Å² and 220 atoms; the film is strained by +3.8% and −1.5% in the plane and −0.8% along its normal", "values": {"valence_offset_eV": -3.7, "conduction_offset_eV": -0.13, "work_of_separation_J_per_m2": 0.47, "shortest_distance_across_A": 2.34, "interface_dipole_eV": -0.44, "alignment": "between types I and II, as the two conduction edges are nearly level"}, "standard_errors": {}, "definitions": {"valence_offset_eV": "The film's valence edge less the substrate's.", "conduction_offset_eV": "The film's conduction edge less the substrate's.", "work_of_separation_J_per_m2": "The energy to part the interface into two relaxed slabs, with the film still strained.", "shortest_distance_across_A": "The shortest distance between an atom of the substrate and one of the film.", "interface_dipole_eV": "How far joining raises the film's levels against the substrate's, from where a common vacuum level puts them."}, "search": ["the learned potential PET-MAD, with D3's dispersion, relaxed 32 placings, and has a work of separation of 0.44 J/m² for this one", "CdCN₂ ends, before relaxing and in one cell of its face, in N, CdC at 0.5 Å, N at 1.0 Å, N at 2.8 Å", "BaZnF₄ ends, before relaxing and in one cell of its face, in F, F at 0.4 Å, Ba at 0.8 Å, ZnF at 1.7 Å"], "other_endings": [], "bonding": "shortest distance across 2.34 Å (F–Cd, the film's atom first); contacts within 1.17 times their covalent radii and 0.7 Å of both atoms' shortest: F–Cd 1.3 per nm² at 2.34 Å, Ba–N 4.0 per nm² at 2.87–3.21 Å", "structure": {"cell_A": [[7.066, 0.0, 0.0], [0.0, 10.545, 0.0], [0.0, 0.0, 53.76]], "symbols": "N Cd C N N Cd C N N Cd C N N Cd C N N Cd C N N Cd C N N Cd C N N Cd C N N Cd C N N Cd C N N Cd C N N Cd C N N Cd C N N Cd C N N Cd C N N Cd C N N Cd C N N Cd C N N Cd C N N Cd C N N Cd C N N Cd C N N Cd C N N Cd C N N Cd C N N Cd C N N Cd C N N Cd C N F F Ba Zn F F F F Zn Ba F F F F Ba Zn F F F F Zn Ba F F F F Ba Zn F F F F Zn Ba F F F F Ba Zn F F F F Zn Ba F F F F Ba Zn F F F F Zn Ba F F F F Ba Zn F F F F Zn Ba F F F F Ba Zn F F F F Zn Ba F F F F Ba Zn F F F F Zn Ba F F F F Ba Zn F F F F Zn Ba F F", "substrate_atoms": 112, "positions_from_the_learned_potential_A": [[1.77, 1.88, 7.22], [0.0, 3.27, 7.62], [1.77, 0.7, 7.54], [1.77, 4.78, 7.87], [3.53, 3.13, 9.98], [1.77, 4.62, 10.31], [7.07, 1.98, 10.38], [0.0, 0.82, 10.79], [1.77, 4.31, 12.67], [0.0, 0.54, 13.15], [1.77, 3.17, 13.15], [1.77, 2.04, 13.62], [3.53, 0.22, 15.49], [1.77, 1.72, 15.97], [0.0, 4.36, 15.97], [0.0, 3.22, 16.45], [1.77, 1.4, 18.32], [0.0, 2.91, 18.79], [1.77, 0.27, 18.79], [1.77, 4.41, 19.27], [3.54, 2.59, 21.12], [1.76, 4.09, 21.58], [7.06, 1.44, 21.58], [7.04, 0.3, 22.02], [1.8, 3.93, 23.9], [6.99, 0.0, 24.39], [1.65, 2.78, 24.36], [1.49, 1.67, 24.81], [1.77, 7.15, 7.22], [0.0, 8.54, 7.62], [1.77, 5.98, 7.54], [1.77, 10.06, 7.87], [3.53, 8.4, 9.98], [1.77, 9.89, 10.31], [7.07, 7.25, 10.38], [0.0, 6.09, 10.79], [1.77, 9.58, 12.67], [0.0, 5.81, 13.15], [1.77, 8.45, 13.15], [1.77, 7.31, 13.62], [3.53, 5.49, 15.49], [1.77, 6.99, 15.97], [0.0, 9.63, 15.97], [0.0, 8.5, 16.45], [1.77, 6.68, 18.32], [0.0, 8.18, 18.79], [1.77, 5.54, 18.79], [1.77, 9.68, 19.27], [3.51, 7.92, 21.14], [1.78, 9.41, 21.65], [7.06, 6.74, 21.55], [7.04, 5.59, 21.94], [1.82, 9.29, 24.13], [0.02, 5.38, 24.32], [1.8, 8.06, 24.31], [1.77, 6.86, 24.45], [5.3, 1.88, 7.22], [3.54, 3.27, 7.62], [5.3, 0.7, 7.54], [5.3, 4.78, 7.87], [7.06, 3.13, 9.98], [5.3, 4.62, 10.31], [3.53, 1.98, 10.38], [3.53, 0.82, 10.79], [5.3, 4.31, 12.67], [3.53, 0.54, 13.15], [5.3, 3.17, 13.15], [5.3, 2.04, 13.62], [7.07, 0.22, 15.49], [5.3, 1.72, 15.97], [3.53, 4.36, 15.97], [3.53, 3.22, 16.45], [5.3, 1.4, 18.32], [3.53, 2.91, 18.79], [5.3, 0.27, 18.79], [5.3, 4.41, 19.27], [0.0, 2.59, 21.13], [5.31, 4.06, 21.62], [3.54, 1.47, 21.61], [3.54, 0.35, 22.12], [5.3, 3.82, 23.99], [3.49, 0.23, 24.55], [5.31, 2.65, 24.41], [5.33, 1.51, 24.84], [5.3, 7.15, 7.22], [3.54, 8.54, 7.62], [5.3, 5.98, 7.54], [5.3, 10.06, 7.87], [7.06, 8.4, 9.98], [5.3, 9.89, 10.31], [3.53, 7.25, 10.38], [3.53, 6.09, 10.79], [5.3, 9.58, 12.67], [3.53, 5.81, 13.15], [5.3, 8.45, 13.15], [5.3, 7.31, 13.62], [7.07, 5.49, 15.49], [5.3, 6.99, 15.97], [3.53, 9.63, 15.97], [3.53, 8.5, 16.45], [5.3, 6.68, 18.32], [3.53, 8.18, 18.79], [5.3, 5.54, 18.79], [5.3, 9.68, 19.27], [0.02, 7.91, 21.15], [5.28, 9.36, 21.65], [3.54, 6.75, 21.52], [3.56, 5.59, 21.9], [5.29, 9.01, 23.99], [3.52, 5.39, 24.23], [5.29, 7.86, 24.42], [5.28, 6.7, 24.83], [2.65, 6.56, 46.54], [0.32, 4.89, 46.07], [2.69, 3.98, 45.59], [3.71, 7.35, 45.11], [4.82, 5.55, 44.85], [2.22, 6.23, 44.03], [6.85, 4.42, 43.37], [2.39, 3.74, 42.68], [1.27, 5.53, 42.46], [4.96, 5.69, 41.68], [2.51, 6.5, 41.3], [0.3, 4.84, 40.89], [1.48, 8.35, 39.47], [1.33, 2.99, 39.06], [1.43, 5.69, 38.68], [4.8, 5.54, 37.89], [3.56, 7.27, 37.7], [3.28, 4.42, 37.03], [5.63, 6.17, 36.23], [1.21, 5.51, 35.55], [0.08, 7.3, 35.36], [3.78, 7.44, 34.57], [3.69, 4.75, 34.19], [1.48, 3.08, 33.78], [2.65, 6.59, 32.37], [0.16, 4.75, 31.95], [2.61, 3.93, 31.62], [3.65, 7.27, 30.83], [4.78, 5.52, 30.59], [2.17, 6.21, 29.81], [6.92, 4.45, 29.17], [0.15, 7.25, 28.2], [1.34, 5.42, 28.13], [2.29, 8.92, 27.87], [2.69, 6.35, 27.12], [0.24, 4.74, 26.58], [5.01, 3.04, 46.54], [2.68, 1.38, 46.07], [5.04, 0.46, 45.59], [6.07, 3.83, 45.11], [0.11, 2.04, 44.85], [4.58, 2.71, 44.03], [2.14, 0.91, 43.37], [4.75, 0.23, 42.68], [3.62, 2.02, 42.46], [0.25, 2.17, 41.68], [4.87, 2.99, 41.3], [2.65, 1.32, 40.89], [3.83, 4.83, 39.47], [3.69, 10.02, 39.06], [3.78, 2.17, 38.68], [0.09, 2.03, 37.89], [5.92, 3.76, 37.7], [5.63, 0.9, 37.03], [0.92, 2.66, 36.23], [3.56, 2.0, 35.55], [2.44, 3.79, 35.36], [6.14, 3.93, 34.57], [6.04, 1.23, 34.19], [3.83, 10.11, 33.78], [5.01, 3.07, 32.37], [2.51, 1.23, 31.95], [4.95, 0.43, 31.59], [5.97, 3.77, 30.79], [0.0, 1.98, 30.58], [4.39, 2.75, 29.92], [2.13, 0.89, 29.14], [2.27, 3.57, 28.28], [3.66, 1.98, 28.19], [5.08, 5.82, 27.65], [4.88, 3.22, 27.28], [3.08, 0.68, 26.81], [0.3, 10.07, 46.54], [5.03, 8.41, 46.07], [0.33, 7.49, 45.59], [1.36, 0.32, 45.11], [2.46, 9.07, 44.85], [6.93, 9.74, 44.03], [4.49, 7.94, 43.37], [0.04, 7.26, 42.68], [5.98, 9.05, 42.46], [2.6, 9.2, 41.68], [0.16, 10.02, 41.3], [5.01, 8.35, 40.89], [6.19, 1.32, 39.47], [6.04, 6.51, 39.06], [6.14, 9.2, 38.68], [2.44, 9.06, 37.89], [1.21, 0.24, 37.7], [0.92, 7.93, 37.03], [3.28, 9.69, 36.23], [5.92, 9.03, 35.55], [4.79, 0.27, 35.36], [1.43, 0.41, 34.57], [1.33, 8.26, 34.19], [6.19, 6.59, 33.78], [0.3, 10.1, 32.37], [4.87, 8.26, 31.95], [0.25, 7.43, 31.6], [1.26, 0.29, 30.81], [2.43, 9.01, 30.64], [7.03, 9.6, 29.73], [4.63, 8.0, 29.27], [5.06, 0.5, 28.68], [5.85, 9.27, 28.15], [0.15, 2.13, 27.49], [0.11, 10.08, 26.88], [4.62, 8.64, 26.85]], "relaxed_positions_A": [[1.77, 1.88, 7.22], [0.0, 3.27, 7.62], [1.77, 0.7, 7.54], [1.77, 4.78, 7.87], [3.53, 3.13, 9.98], [1.77, 4.62, 10.31], [7.07, 1.98, 10.38], [0.0, 0.82, 10.79], [1.77, 4.31, 12.67], [0.0, 0.54, 13.15], [1.77, 3.17, 13.15], [1.77, 2.04, 13.62], [3.53, 0.22, 15.49], [1.77, 1.72, 15.97], [0.0, 4.36, 15.97], [0.0, 3.22, 16.45], [1.77, 1.4, 18.32], [0.0, 2.91, 18.79], [1.77, 0.27, 18.79], [1.77, 4.41, 19.27], [3.54, 2.58, 21.13], [1.77, 4.1, 21.57], [7.07, 1.44, 21.59], [7.06, 0.29, 22.04], [1.83, 3.93, 23.9], [7.0, 0.0, 24.38], [1.66, 2.79, 24.37], [1.49, 1.69, 24.84], [1.77, 7.15, 7.22], [0.0, 8.54, 7.62], [1.77, 5.98, 7.54], [1.77, 10.06, 7.87], [3.53, 8.4, 9.98], [1.77, 9.89, 10.31], [7.07, 7.25, 10.38], [0.0, 6.09, 10.79], [1.77, 9.58, 12.67], [0.0, 5.81, 13.15], [1.77, 8.45, 13.15], [1.77, 7.31, 13.62], [3.53, 5.49, 15.49], [1.77, 6.99, 15.97], [0.0, 9.63, 15.97], [0.0, 8.5, 16.45], [1.77, 6.68, 18.32], [0.0, 8.18, 18.79], [1.77, 5.54, 18.79], [1.77, 9.68, 19.27], [3.5, 7.92, 21.15], [1.78, 9.41, 21.65], [7.07, 6.74, 21.56], [7.04, 5.58, 21.96], [1.83, 9.3, 24.22], [0.04, 5.38, 24.3], [1.81, 8.06, 24.35], [1.78, 6.86, 24.45], [5.3, 1.88, 7.22], [3.54, 3.27, 7.62], [5.3, 0.7, 7.54], [5.3, 4.78, 7.87], [7.06, 3.13, 9.98], [5.3, 4.62, 10.31], [3.53, 1.98, 10.38], [3.53, 0.82, 10.79], [5.3, 4.31, 12.67], [3.53, 0.54, 13.15], [5.3, 3.17, 13.15], [5.3, 2.04, 13.62], [7.07, 0.22, 15.49], [5.3, 1.72, 15.97], [3.53, 4.36, 15.97], [3.53, 3.22, 16.45], [5.3, 1.4, 18.32], [3.53, 2.91, 18.79], [5.3, 0.27, 18.79], [5.3, 4.41, 19.27], [0.01, 2.58, 21.14], [5.32, 4.06, 21.6], [3.54, 1.47, 21.64], [3.54, 0.35, 22.15], [5.3, 3.79, 24.0], [3.51, 0.22, 24.54], [5.32, 2.64, 24.43], [5.34, 1.5, 24.89], [5.3, 7.15, 7.22], [3.54, 8.54, 7.62], [5.3, 5.98, 7.54], [5.3, 10.06, 7.87], [7.06, 8.4, 9.98], [5.3, 9.89, 10.31], [3.53, 7.25, 10.38], [3.53, 6.09, 10.79], [5.3, 9.58, 12.67], [3.53, 5.81, 13.15], [5.3, 8.45, 13.15], [5.3, 7.31, 13.62], [7.07, 5.49, 15.49], [5.3, 6.99, 15.97], [3.53, 9.63, 15.97], [3.53, 8.5, 16.45], [5.3, 6.68, 18.32], [3.53, 8.18, 18.79], [5.3, 5.54, 18.79], [5.3, 9.68, 19.27], [0.04, 7.9, 21.16], [5.28, 9.36, 21.63], [3.54, 6.76, 21.53], [3.58, 5.6, 21.91], [5.31, 8.99, 23.97], [3.53, 5.39, 24.22], [5.31, 7.84, 24.41], [5.3, 6.69, 24.84], [2.63, 6.54, 46.5], [0.29, 4.87, 46.03], [2.66, 3.96, 45.55], [3.69, 7.33, 45.07], [4.79, 5.53, 44.81], [2.19, 6.21, 43.99], [6.82, 4.41, 43.33], [2.36, 3.73, 42.64], [1.24, 5.52, 42.42], [4.93, 5.67, 41.63], [2.49, 6.49, 41.26], [0.27, 4.82, 40.85], [1.45, 8.33, 39.43], [1.31, 2.97, 39.02], [1.4, 5.67, 38.64], [4.77, 5.53, 37.85], [3.54, 7.25, 37.66], [3.25, 4.4, 36.99], [5.61, 6.16, 36.19], [1.18, 5.5, 35.51], [0.06, 7.29, 35.32], [3.75, 7.43, 34.53], [3.66, 4.73, 34.15], [1.45, 3.06, 33.74], [2.63, 6.57, 32.33], [0.13, 4.73, 31.91], [2.57, 3.91, 31.54], [3.62, 7.24, 30.78], [4.75, 5.5, 30.56], [2.12, 6.16, 29.82], [6.89, 4.45, 29.14], [0.13, 7.27, 28.2], [1.33, 5.39, 28.11], [2.29, 8.93, 27.79], [2.67, 6.36, 27.15], [0.26, 4.72, 26.56], [4.98, 3.03, 46.5], [2.65, 1.36, 46.03], [5.02, 0.45, 45.55], [6.04, 3.82, 45.07], [0.08, 2.02, 44.81], [4.55, 2.7, 43.99], [2.11, 0.89, 43.33], [4.72, 0.21, 42.64], [3.6, 2.0, 42.42], [0.22, 2.15, 41.63], [4.84, 2.97, 41.26], [2.63, 1.3, 40.85], [3.81, 4.82, 39.43], [3.66, 10.0, 39.02], [3.76, 2.15, 38.64], [0.06, 2.01, 37.85], [5.89, 3.74, 37.66], [5.61, 0.89, 36.99], [0.9, 2.64, 36.19], [3.53, 1.98, 35.51], [2.41, 3.77, 35.32], [6.11, 3.91, 34.53], [6.02, 1.21, 34.15], [3.81, 10.09, 33.74], [4.98, 3.06, 32.33], [2.48, 1.22, 31.91], [4.93, 0.4, 31.52], [5.94, 3.75, 30.73], [-0.02, 1.97, 30.57], [4.36, 2.71, 29.91], [2.09, 0.87, 29.1], [2.26, 3.56, 28.28], [3.65, 1.97, 28.16], [5.08, 5.82, 27.57], [4.88, 3.22, 27.31], [3.07, 0.69, 26.8], [0.27, 10.06, 46.5], [5.0, 8.39, 46.03], [0.31, 7.48, 45.55], [1.33, 0.3, 45.07], [2.44, 9.05, 44.81], [6.9, 9.73, 43.99], [4.47, 7.92, 43.33], [0.01, 7.24, 42.64], [5.95, 9.03, 42.42], [2.58, 9.18, 41.63], [0.13, 10.0, 41.26], [4.98, 8.33, 40.85], [6.16, 1.3, 39.43], [6.02, 6.49, 39.02], [6.11, 9.18, 38.64], [2.42, 9.04, 37.85], [1.18, 0.22, 37.66], [0.9, 7.92, 36.99], [3.25, 9.67, 36.19], [5.89, 9.01, 35.51], [4.77, 0.26, 35.32], [1.4, 0.4, 34.53], [1.31, 8.24, 34.15], [6.16, 6.58, 33.74], [0.27, 10.09, 32.33], [4.84, 8.25, 31.91], [0.21, 7.41, 31.52], [1.23, 0.27, 30.76], [2.4, 8.98, 30.59], [6.99, 9.58, 29.74], [4.6, 7.96, 29.24], [5.02, 0.45, 28.67], [5.85, 9.24, 28.13], [0.14, 2.11, 27.42], [0.09, 10.06, 26.89], [4.63, 8.63, 26.82]], "largest_force_eV_per_A": 0.092}, "run_times": ["structure search with the learned potential PET-MAD and D3 (220 atoms): 627 s on 16 vCPUs (AMD EPYC).", "r²SCAN+rVV10 potentials and edges of a bulk crystal in our DFT code, 2 runs (4 to 12 atoms): 4 to 6 s each on 16 vCPUs (AMD EPYC).", "HSE06 band edges of a bulk crystal in our DFT code, 2 runs (4 to 12 atoms): 6 to 31 s each on 16 vCPUs (AMD EPYC, Intel Xeon).", "r²SCAN+rVV10 relaxation of a slab in our DFT code, 3 runs (108 to 220 atoms): 53 to 1,027 s each on 16 vCPUs (AMD EPYC).", "r²SCAN+rVV10 single point of a slab in our DFT code, 3 runs (108 to 220 atoms): 58 to 262 s each on 16 vCPUs (AMD EPYC)."]}